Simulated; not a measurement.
{"property": "how strain changes a point defect's energies", "host": "bixbyite In2O3", "formula": "In2O3", "defect": "Ga on a site of In paired with N on a site of O", "symbol": "Ga_In–N_O", "method": "Plane-wave PAW DFT, in a supercell of 160 sites with one k-point away from Γ, Gaussian smearing of 0.01 eV and no symmetry, at 0 K and without vibrations, dispersion or spin–orbit coupling. Each charge starts from its own lowest site, structure and spin, which a search of many sites, rebonded shapes and random moves had found in r²SCAN and HSE06, without strain and with an older build. HSE06 relaxed the atoms to 0.005 eV/Å without strain, and to 0.01 at each strain of the series. DD-r²SCAN and r²SCAN each moved the atoms again, without strain. Each method has its own lattice and elastic constants, and its cutoff's middle is 510 eV in HSE06, 570 eV in DD-r²SCAN and 570 eV in r²SCAN. DD-r²SCAN is a dielectric-dependent global hybrid on r²SCAN, whose 23.2% of exact exchange is the inverse of r²SCAN's optical permittivity. Each relaxed cell was searched for lower electronic states, with an open shell's net spin held. A strained one starts from the unstrained structure and magnetic order, so another form may come lower under strain. Dipoles come from the stress less the perfect supercell's, averaged over the defect's own symmetry. Charged formation energies have Kumagai and Oba's correction, with r²SCAN's static permittivity and its slope in the strain. Their dipoles take the band edge's own slope, in place of the program's estimated offset.", "known_error": "Against measurements, and as a share of their mean size, HSE06 missed the volumes of 12 dopants in Si, Ge, GaAs and diamond by 20% on average, the pressure shifts of 16 levels in Si, Ge, GaAs and InP by 19%, and the traceless dipoles of 6 defects in Si and diamond by 26%, with every clear sign right. Most of those levels' shifts are largely the band's own. No other host was checked, and so no oxide or nitride.", "definitions": "Strain and stress are positive in tension. The conventional cell's a lies along x and its b in the plane of x and y, and tensors are listed as xx, yy, zz, yz, xz and xy. The elastic dipole is minus the formation energy's slope in the strain, with the atoms' chemical potentials fixed. The relaxation volume is that energy's slope in the pressure, where 1 Å³ is 6.24 meV/GPa. It's the crystal's change of volume at a fixed number of sites. An atom's listed neighbours are only its nearest, and may leave out bonds that are over about a tenth longer. A charged defect's values depend on where its electrons go, and have the Fermi level tied to the valence band's top unless they name the conduction band. Where a strain splits either edge, dipoles and slopes take its mean, while the series takes the highest valence state and the lowest conduction one. Under biaxial strain the crystal is a film on the named plane with a free face, and under uniaxial stress a bar along the named direction with free sides, both by linear elasticity. Slopes are for the printed orientation under each equivalent plane or direction. The series takes at each sign the one that lowers the energy most, as if the defect could turn. Each charge is oriented and turned by itself, so the difference of two charges' printed slopes needn't be a level's. The values hold only for the printed form and its copies under the host's symmetry. Any form on an unlike site or along an unlike bond wasn't strained, though it can lie close in energy and have slopes of the other sign.", "notes": ["By the search it can also take the charge +2, +3 and +4, at which it wasn't strained.", "All the methods share a supercell and k-point that needn't have the host's symmetry. Where an unpaired electron has nearly equal orbitals to choose from, that can pick one or turn the dipole."], "host_crystal": {"space_group": "Ia-3", "a_b_c_Å": {"HSE06": [10.139, 10.139, 10.139], "DD-r²SCAN": [10.079, 10.079, 10.079], "r²SCAN": [10.157, 10.157, 10.157]}, "volume_per_atom_Å3": {"HSE06": 13.03, "DD-r²SCAN": 12.8, "r²SCAN": 13.1}, "bulk_modulus_GPa": {"HSE06": 171, "DD-r²SCAN": 186, "r²SCAN": 169}, "elastic_constants_in_HSE06_GPa": {"C11": 260, "C12": 127, "C44": 67}, "band_gap_eV": {"HSE06": 2.64, "DD-r²SCAN": 3.67, "r²SCAN": 1.67}, "gap_under_pressure_meV_per_GPa": {"HSE06": 37.1, "DD-r²SCAN": 35.6, "r²SCAN": 33.7}, "dipole_to_add_per_unit_charge_for_the_conduction_band_in_HSE06_eV": [6.3, 6.3, 6.3, 0.0, 0.0, 0.0]}, "states": [{"charge": 1, "net_spin_μB": 0, "structure_in_HSE06": {"point_group_within_0.1_Å": "1", "in_words": "One N has 1 O at 1.51 Å and 1 Ga at 1.91 Å, and lies 0.92 Å from a site of O, which in the perfect crystal has 4 neighbours at a mean 2.18 Å. One Ga has 1 N at 1.91 Å and 4 O at 1.95 to 2.07 Å, and lies 0.28 Å from a site of In, which in the perfect crystal has 6 neighbours at a mean 2.19 Å. The host's other largest moves are O by 0.67 Å.", "nearest_atoms_Å": ["N 0.15 -0.93 0.16", "Ga -0.16 0.93 -0.17", "O -0.83 -1.23 -0.94", "O 1.17 1.83 0.95", "O -1.53 1.71 -1.34", "O -1.50 1.48 1.30", "O 1.08 1.45 -1.73"]}, "Bader_charges_and_volumes_in_HSE06": "N -0.93 e and 13.4 Å³; Ga +1.93 e and 8.2 Å³; the perfect host's In +1.97 e and 12.1 Å³; the perfect host's O -1.32 e and 13.6 Å³", "elastic_dipole_eV": {"HSE06": [-8.0, 1.2, -6.5, 4.7, -3.3, 3.4], "DD-r²SCAN": [-8.8, 0.6, -7.3, 4.6, -3.4, 3.4], "r²SCAN": [-8.0, 0.9, -6.5, 4.5, -3.1, 3.3]}, "relaxation_volume_Å3": {"HSE06": -4.2, "DD-r²SCAN": -4.5, "r²SCAN": -4.3}, "relaxation_volume_with_the_Fermi_level_at_the_conduction_band_Å3": {"HSE06": 1.8, "DD-r²SCAN": 1.2, "r²SCAN": 1.1}, "slopes_of_the_formation_energy": {"meV_per_%_of_biaxial_strain": {"(0 0 1)": {"HSE06": 5, "DD-r²SCAN": 9, "r²SCAN": 6}, "(0 1 0)": {"HSE06": 157, "DD-r²SCAN": 168, "r²SCAN": 154}, "(1 0 0)": {"HSE06": -25, "DD-r²SCAN": -22, "r²SCAN": -24}}, "meV_per_%_of_strain_under_uniaxial_stress": {"[1 1 0]": {"HSE06": -43, "DD-r²SCAN": -41, "r²SCAN": -41}, "[1 -1 0]": {"HSE06": 46, "DD-r²SCAN": 47, "r²SCAN": 45}, "[1 0 -1]": {"HSE06": 9, "DD-r²SCAN": 12, "r²SCAN": 11}, "[1 0 1]": {"HSE06": 97, "DD-r²SCAN": 103, "r²SCAN": 94}, "[0 1 -1]": {"HSE06": 54, "DD-r²SCAN": 53, "r²SCAN": 51}, "[0 1 1]": {"HSE06": -71, "DD-r²SCAN": -69, "r²SCAN": -67}}}}, {"charge": 0, "net_spin_μB": 1, "structure_in_HSE06": {"point_group_within_0.04_Å": "1", "in_words": "One Ga has 3 O at 1.97 to 2.02 Å, 1 N at 2.00 Å and 2 O at 2.24 to 2.29 Å, and lies on a site of In, which in the perfect crystal has 6 neighbours at a mean 2.19 Å. One N has 1 Ga at 2.00 Å and 2 In at 2.18 to 2.25 Å, and lies 0.30 Å from a site of O, which in the perfect crystal has 4 neighbours at a mean 2.18 Å. The largest moments, in μB, are 0.73 on N.", "nearest_atoms_Å": ["Ga 0.60 -0.32 -0.74", "N -0.60 0.32 0.73", "O -0.33 -1.69 -1.80", "O 1.53 -1.71 0.31", "O 1.82 0.43 -2.16", "In -2.29 -0.58 1.77", "O -0.84 0.99 -1.86", "In 0.58 1.93 1.76", "O 2.04 0.99 0.47"]}, "Bader_charges_and_volumes_in_HSE06": "Ga +1.95 e and 8.1 Å³; N -1.19 e and 14.8 Å³", "elastic_dipole_eV": {"HSE06": [-4.5, -6.2, -7.7, 0.0, 1.0, -1.3], "DD-r²SCAN": [-4.7, -6.7, -8.1, 0.0, 0.9, -1.3], "r²SCAN": [-4.7, -6.4, -7.9, 0.1, 0.6, -1.1]}, "relaxation_volume_Å3": {"HSE06": -5.7, "DD-r²SCAN": -5.6, "r²SCAN": -6.0}, "slopes_of_the_formation_energy": {"meV_per_%_of_biaxial_strain": {"(0 0 1)": {"HSE06": 31, "DD-r²SCAN": 32, "r²SCAN": 32}, "(0 1 0)": {"HSE06": 62, "DD-r²SCAN": 61, "r²SCAN": 62}, "(1 0 0)": {"HSE06": 95, "DD-r²SCAN": 100, "r²SCAN": 96}}, "meV_per_%_of_strain_under_uniaxial_stress": {"[1 1 0]": {"HSE06": 27, "DD-r²SCAN": 28, "r²SCAN": 25}, "[1 -1 0]": {"HSE06": -6, "DD-r²SCAN": -5, "r²SCAN": -3}, "[1 0 -1]": {"HSE06": 34, "DD-r²SCAN": 33, "r²SCAN": 30}, "[1 0 1]": {"HSE06": 8, "DD-r²SCAN": 9, "r²SCAN": 13}, "[0 1 -1], [0 1 1]": {"HSE06": 32, "DD-r²SCAN": 34, "r²SCAN": 33}}}}, {"charge": -1, "net_spin_μB": 0, "structure_in_HSE06": {"point_group_within_0.1_Å": "1", "in_words": "One N has 1 Ga at 1.98 Å and 3 In at 2.11 to 2.16 Å, and lies on a site of O, which in the perfect crystal has 4 neighbours at a mean 2.18 Å. One Ga has 1 N at 1.98 Å and 5 O at 2.08 to 2.12 Å, and lies on a site of In, which in the perfect crystal has 6 neighbours at a mean 2.18 Å.", "nearest_atoms_Å": ["N -0.62 -0.63 -0.44", "Ga 0.62 0.63 0.44", "O 1.57 -0.62 1.82", "O -0.67 1.58 1.76", "O -0.18 2.05 -0.88", "O 2.10 -0.19 -0.82", "In -2.14 -1.80 0.44", "O 1.96 2.01 1.32", "In 0.61 -1.46 -2.00", "In -1.81 0.68 -1.68"]}, "Bader_charges_and_volumes_in_HSE06": "N -1.56 e and 14.6 Å³; Ga +1.94 e and 8.0 Å³", "elastic_dipole_eV": {"HSE06": [-5.3, -5.0, -5.2, -0.8, -0.7, 0.2], "DD-r²SCAN": [-5.8, -5.5, -5.7, -0.8, -0.8, 0.3], "r²SCAN": [-5.6, -5.3, -5.5, -0.7, -0.7, 0.1]}, "relaxation_volume_Å3": {"HSE06": -4.8, "DD-r²SCAN": -4.9, "r²SCAN": -5.2}, "relaxation_volume_with_the_Fermi_level_at_the_conduction_band_Å3": {"HSE06": -10.8, "DD-r²SCAN": -10.6, "r²SCAN": -10.6}, "slopes_of_the_formation_energy": {"meV_per_%_of_biaxial_strain": {"(0 0 1)": {"HSE06": 52, "DD-r²SCAN": 55, "r²SCAN": 54}, "(0 1 0)": {"HSE06": 56, "DD-r²SCAN": 59, "r²SCAN": 58}, "(1 0 0)": {"HSE06": 50, "DD-r²SCAN": 54, "r²SCAN": 52}}, "meV_per_%_of_strain_under_uniaxial_stress": {"[1 1 0]": {"HSE06": 15, "DD-r²SCAN": 15, "r²SCAN": 17}, "[1 -1 0]": {"HSE06": 20, "DD-r²SCAN": 23, "r²SCAN": 20}, "[1 0 -1]": {"HSE06": 10, "DD-r²SCAN": 10, "r²SCAN": 11}, "[1 0 1], [0 1 1]": {"HSE06": 27, "DD-r²SCAN": 30, "r²SCAN": 28}, "[0 1 -1]": {"HSE06": 7, "DD-r²SCAN": 8, "r²SCAN": 9}}}}], "levels": [{"transition": "(+1/0)", "notes": ["These charges' lowest forms are different centres, on unlike sites, along unlike axes or with their parts exchanged. So this level and its shifts hold only if the defect can move from one to the other."], "above_the_valence_band_eV": {"HSE06": 1.95, "DD-r²SCAN": 2.15, "r²SCAN": 1.0}, "growth_of_its_distance_from_the_valence_band_meV_per_GPa": {"HSE06": -10, "DD-r²SCAN": -7, "r²SCAN": -11}, "growth_of_its_distance_from_the_conduction_band_meV_per_GPa": {"HSE06": 47, "DD-r²SCAN": 43, "r²SCAN": 45}}, {"transition": "(0/-1)", "notes": ["These charges' lowest forms are different centres, on unlike sites, along unlike axes or with their parts exchanged. So this level and its shifts hold only if the defect can move from one to the other."], "above_the_valence_band_eV": {"HSE06": 2.05, "DD-r²SCAN": 2.7, "r²SCAN": 1.4}, "growth_of_its_distance_from_the_valence_band_meV_per_GPa": {"HSE06": 6, "DD-r²SCAN": 4, "r²SCAN": 5}, "growth_of_its_distance_from_the_conduction_band_meV_per_GPa": {"HSE06": 31, "DD-r²SCAN": 31, "r²SCAN": 28}}], "agreement_of_the_methods": "Each of the defect's volumes and slopes has 3 methods. Of the 33 that aren't close to zero, they agree on every sign, and their range is a median 8% of the largest size. They agree on the order of the charges' volumes.", "series_in_HSE06": {"hydrostatic_pressure": {"volume_change_%": [-1.5, 0.0, 1.5], "pressure_GPa": [2.66, 0.0, -2.47], "band_gap_eV": [2.734, 2.637, 2.543], "charge_+1": {"change_in_formation_energy_meV": [-71, 0, 62], "the_same_at_the_conduction_band_meV": [26, 0, -32], "mean_distance_from_N_to_its_1_nearest_O_Å": [1.515, 1.513, 1.511], "mean_distance_from_Ga_to_its_1_nearest_N_Å": [1.907, 1.912, 1.917]}, "charge_0": {"change_in_formation_energy_meV": [-95, 0, 89], "mean_distance_from_Ga_to_its_3_nearest_O_Å": [1.979, 1.987, 1.994], "mean_distance_from_N_to_its_1_nearest_Ga_Å": [1.994, 2.003, 2.01]}, "charge_-1": {"change_in_formation_energy_meV": [-81, 0, 73], "mean_distance_from_N_to_its_1_nearest_Ga_Å": [1.967, 1.975, 1.982], "mean_distance_from_Ga_to_its_1_nearest_N_Å": [1.967, 1.975, 1.982]}, "(+1/0)_between_different_centres_above_the_valence_band_eV": [1.923, 1.947, 1.973], "(0/-1)_between_different_centres_above_the_valence_band_eV": [2.066, 2.052, 2.036]}, "biaxial_strain_on_(0 0 1)_unless_another_is_named": {"strain_%": [-2.0, -1.0, 0.0, 1.0, 2.0], "stress_GPa": [-5.54, -2.7, 0.0, 2.56, 4.99], "volume_change_per_unit_strain": 1.02, "band_gap_eV": [2.72, 2.685, 2.637, 2.558, 2.467], "rise_of_the_valence_top_beyond_its_mean_slope_meV": [38, 15, 0, 13, 33], "charge_+1": {"plane": ["(0 1 0)", "(0 1 0)", null, "(1 0 0)", "(1 0 0)"], "change_in_formation_energy_meV": [-291, -145, 0, -16, -31], "the_same_at_the_conduction_band_meV": [-209, -97, 0, -95, -202], "mean_distance_from_N_to_its_1_nearest_O_Å": [1.512, 1.512, 1.513, 1.51, 1.506], "mean_distance_from_Ga_to_its_1_nearest_N_Å": [1.919, 1.916, 1.912, 1.92, 1.928]}, "charge_0": {"plane": ["(1 0 0)", "(1 0 0)", null, "(0 0 1)", "(0 0 1)"], "change_in_formation_energy_meV": [-209, -100, 0, 28, 52], "mean_distance_from_Ga_to_its_3_nearest_O_Å": [1.967, 1.977, 1.987, 1.992, 1.997], "mean_distance_from_N_to_its_1_nearest_Ga_Å": [1.993, 1.997, 2.003, 2.008, 2.014]}, "charge_-1": {"plane": ["(0 1 0)", "(0 1 0)", null, "(1 0 0)", "(1 0 0)"], "change_in_formation_energy_meV": [-154, -72, 0, 36, 64], "mean_distance_from_N_to_its_1_nearest_Ga_Å": [1.95, 1.962, 1.975, 1.978, 1.98], "mean_distance_from_Ga_to_its_1_nearest_N_Å": [1.95, 1.962, 1.975, 1.978, 1.98]}, "(+1/0)_between_different_centres_above_the_valence_band_eV": [2.028, 1.991, 1.947, 1.991, 2.03], "(0/-1)_between_different_centres_above_the_valence_band_eV": [2.108, 2.08, 2.052, 2.06, 2.063]}, "uniaxial_stress_along_[1 1 0]_unless_another_is_named": {"strain_%": [-1.0, 0.0, 1.0], "stress_GPa": [-1.81, 0.0, 1.74], "volume_change_per_unit_strain": 0.35, "band_gap_eV": [2.654, 2.637, 2.612], "rise_of_the_valence_top_beyond_its_mean_slope_meV": [5, 0, 3], "charge_+1": {"direction": ["[1 0 1]", null, "[0 1 1]"], "change_in_formation_energy_meV": [-94, 0, -70], "the_same_at_the_conduction_band_meV": [-78, 0, -95], "mean_distance_from_N_to_its_1_nearest_O_Å": [1.512, 1.513, 1.509], "mean_distance_from_Ga_to_its_1_nearest_N_Å": [1.913, 1.912, 1.912]}, "charge_0": {"direction": ["[1 0 -1]", null, "[1 -1 0]"], "change_in_formation_energy_meV": [-36, 0, -9], "mean_distance_from_Ga_to_its_3_nearest_O_Å": [1.975, 1.987, 1.988], "mean_distance_from_N_to_its_1_nearest_Ga_Å": [1.99, 2.003, 2.005]}, "charge_-1": {"direction": ["[1 0 1]", null, "[0 1 -1]"], "change_in_formation_energy_meV": [-35, 0, 2], "mean_distance_from_N_to_its_1_nearest_Ga_Å": [1.969, 1.975, 1.972], "mean_distance_from_Ga_to_its_1_nearest_N_Å": [1.969, 1.975, 1.972]}, "(+1/0)_between_different_centres_above_the_valence_band_eV": [2.005, 1.947, 2.007], "(0/-1)_between_different_centres_above_the_valence_band_eV": [2.053, 2.052, 2.063]}}, "run_times": ["HSE06 relaxation and search for lower states of the perfect supercell, in the DFT code (160 atoms): 33 s on one H200.", "HSE06 relaxation and search for lower states, in the DFT code, 3 runs (160 atoms): 34 to 41 s each on one H100.", "HSE06 relaxations and searches for lower states under strain of the perfect supercell, in the DFT code (160 atoms): 53 s on one H100.", "HSE06 relaxations and searches for lower states under strain of the perfect supercell, in the DFT code, 8 runs (160 atoms): 51 to 116 s each on one H200.", "HSE06 relaxations and searches for lower states under strain, in the DFT code, 3 runs (160 atoms): 224 to 246 s each on one H100.", "DD-r²SCAN relaxation and search for lower states of the perfect supercell, in the DFT code (160 atoms): 50 s on one H100.", "DD-r²SCAN relaxation and search for lower states, in the DFT code, 3 runs (160 atoms): 44 to 46 s each on one H100.", "r²SCAN relaxation and search for lower states of the perfect supercell, in the DFT code (160 atoms): 91 s on 16 vCPUs (AMD EPYC).", "r²SCAN relaxation and search for lower states, in the DFT code, 3 runs (160 atoms): 155 to 227 s each on 16 vCPUs (AMD EPYC 9755, Intel Xeon 6975P-C)."]}